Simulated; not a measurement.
{"material": "P4/nmm Ta₂Se(001) on P2₁2₁2₁ BaGeO₃(001)", "family": "metals on semiconductors and insulators", "design": {"substrate": "BaGeO3", "film": "Ta2Se", "fit": 1}, "method": "One abrupt interface between two stoichiometric slabs in vacuum, at 0 K, with the film strained to the substrate. Indices are on the axes of each space group's standard setting. Each crystal was relaxed beforehand in r²SCAN+rVV10 in VASP. The learned potential PET-MAD ranked its faces and endings, and with D3 chose the arrangement, and but for magnetic metals and some other magnets set the film's thinning and inner displacements and each slab's far face, which DFT holds as they are. r²SCAN+rVV10 in our DFT code (PAW, 480 eV, dipole correction) relaxed up to 6 Å on each side of the interface, and the same atoms of each slab alone, for up to three pairs of endings. The values are those of the pair with the highest work of separation less the cost of its two cuts, which is the potential's less what the bare slabs gain in DFT. Band edges are those of the unstrained bulk crystals in HSE06, plus any spin–orbit shift from r²SCAN in VASP, lined up by the atoms' potentials in each slab's middle, and followed to the interface along any field there.", "check_against_measurements": {"summary": "The barriers were compared with published measurements on 249 pairs, whatever face was measured and with a pair's two barriers related by its measured gap, and were 0.45 eV off for electrons and 0.53 for holes (root mean square), with the largest misses on wide gaps. Their differences between two substrates under one metal beat predicting none, though for electrons only narrowly without the gaps of over 5 eV, but those between two metals on one substrate didn't: they were 0.44 eV off against 0.38, though 70% of those measured at 0.2 eV or more had the right sign. The works were compared with those of 62 pairs, mostly from liquid drops on ceramics or glass and then raised by 28% (the median by which the solid metals' calculated surface energies exceed their liquids' measured surface tensions), and were 0.76 J/m² too high on average, most of all on nitrides, SiC and diamond, and their differences were worse than predicting none (1.04 against 0.54 J/m²). The dipole is unchecked. Where two metals' barriers were calculated to differ by 0.65 eV or more, the measured difference was typically a third of that, so a ranking of metals is the calculation's, and may not hold in real contacts. The 25 electron barriers that were calculated at 0.6 eV or less, with 1.5 eV or more for holes, were 0.5 eV too low on average. About a fifth of the library was added after this comparison: most of its magnets, ordered alloys and semimetals, every crystal of over 24 atoms, and those with Pr, Nd or a noble gas. Eleven electron barriers with those metals, seven of them Cr's, were then 0.77 eV off, or 0.43 without Cr on BN, which was 2.2 eV too low. Three more were stopped unfinished.", "properties": {"electron barrier": {"bar": "missed, with an error in a change of substrate of 0.63 eV, against a bar of 0.40 and 1.31 for predicting no change", "least_change_taken_as_resolved": "0.65 eV"}, "hole barrier": {"bar": "missed, with an error in a change of substrate of 0.80 eV, against a bar of 0.40 and 1.71 for predicting no change", "least_change_taken_as_resolved": "0.8 eV"}}, "failed": {"a barrier's change between two metals on one substrate": "an error of 0.44 eV, against a bar of 0.40 and 0.38 for predicting no change", "work of separation": "an error in a change of 1.04 J/m², against a bar of 0.45 and 0.54 for predicting no change"}}, "known_limit": "Against measurements of liquid metals on crystals with a gap, this method's works of separation did worse than predicting no change. They are those of ideal, clean faces, and can be many times the measured ones, above all on diamond, SiC and nitrides.", "warnings": ["Nothing tests how far the two crystals would react in time, or whether this interface could be grown. Other faces, endings or oxygen contents can give very different values."], "substrate": {"formula": "BaGeO3", "space_group": "P2_12_12_1", "lattice_lengths_A": [4.594, 5.7, 12.793], "face": "(001)", "cells_in_the_ending": 1, "outer_planes_before_relaxing": "O, Ba at 0.5 Å, GeO at 1.2 Å, O at 1.6 Å", "on_the_relaxed_bare_face": "each element's outermost atom lies at a depth of 0.0 Å for O, 0.4 Å for Ba and 1.1 Å for Ge", "hse06_gap_eV": 5.51, "r2scan_rvv10_gap_without_spin_orbit_coupling_eV": 4.32, "spin_orbit_coupling_included": true, "bare_ionisation_energy_eV": 6.62, "bare_electron_affinity_eV": 1.11}, "film": {"formula": "Ta2Se", "space_group": "P4/nmm", "lattice_lengths_A": [3.366, 3.366, 9.98], "face": "(001)", "cells_in_the_ending": 1, "outer_planes_before_relaxing": "Se, Ta at 1.2 Å, Ta at 2.8 Å", "on_the_relaxed_bare_face": "each element's outermost atom lies at a depth of 0.0 Å for Se and 1.2 Å for Ta", "note": "The lattice lengths are the unstrained crystal's, and the bare levels the strained film's.", "bare_work_function_eV": 3.75}, "fit": "7 cells of Ta₂Se(001) on 3 of BaGeO₃(001), with [210] along [110], in 78.6 Å² and 174 atoms; the film is strained by +1.9% and −2.8% in the plane and +0.9% along its normal", "values": {"electron_barrier_eV": 2.34, "hole_barrier_eV": 3.16, "work_of_separation_J_per_m2": 0.37, "shortest_distance_across_A": 2.92, "interface_dipole_eV": 0.29}, "standard_errors": {}, "definitions": {"electron_barrier_eV": "The substrate's conduction edge less the Fermi level.", "hole_barrier_eV": "The Fermi level less the substrate's valence edge.", "work_of_separation_J_per_m2": "The energy to part the interface into two relaxed slabs, with the film still strained.", "shortest_distance_across_A": "The shortest distance between an atom of the substrate and one of the film.", "interface_dipole_eV": "How far joining raises the film's levels against the substrate's, from where a common vacuum level puts them."}, "search": ["the learned potential PET-MAD, with D3's dispersion, relaxed 32 placings, and has a work of separation of 0.43 J/m² for this one", "BaGeO₃ ends, before relaxing and in one cell of its face, in O, Ba at 0.5 Å, GeO at 1.2 Å, O at 1.6 Å", "Ta₂Se ends, before relaxing and in one cell of its face, in Se, Ta at 1.2 Å, Ta at 2.8 Å"], "other_endings": [], "bonding": "shortest distance across 2.92 Å (Se–O, the film's atom first); contacts within 1.17 times their covalent radii and 0.7 Å of both atoms' shortest: Se–Ba 6.4 per nm² at 3.40–3.72 Å", "structure": {"cell_A": [[4.594, 5.7, 0.0], [-9.187, 5.7, 0.0], [0.0, 0.0, 50.4]], "symbols": "O Ba O Ge O O Ge O Ba O O Ba O Ge O O Ge O Ba O O Ba O Ge O O Ge O Ba O O Ba O Ge O O Ge O Ba O O Ba O Ge O O Ge O Ba O O Ba O Ge O O Ge O Ba O O Ba O Ge O O Ge O Ba O O Ba O Ge O O Ge O Ba O O Ba O Ge O O Ge O Ba O Se Ta Ta Ta Ta Se Se Ta Ta Ta Ta Se Se Ta Ta Ta Ta Se Se Ta Ta Ta Ta Se Se Ta Ta Ta Ta Se Se Ta Ta Ta Ta Se Se Ta Ta Ta Ta Se Se Ta Ta Ta Ta Se Se Ta Ta Ta Ta Se Se Ta Ta Ta Ta Se Se Ta Ta Ta Ta Se Se Ta Ta Ta Ta Se Se Ta Ta Ta Ta Se Se Ta Ta Ta Ta Se", "substrate_atoms": 90, "positions_from_the_learned_potential_A": [[-8.11, 5.24, 6.69], [-1.29, 6.71, 7.09], [-3.52, 8.0, 7.62], [-3.81, 9.69, 7.8], [-5.61, 4.01, 8.14], [-3.31, 10.13, 9.5], [-6.13, 4.56, 9.77], [-1.24, 6.27, 9.85], [-3.6, 7.5, 10.57], [-1.19, 9.2, 11.07], [-3.42, 6.34, 12.95], [-5.63, 4.67, 13.42], [-3.4, 9.15, 14.08], [-3.11, 7.45, 14.23], [-1.32, 7.35, 14.55], [-3.62, 6.9, 15.87], [-0.81, 6.8, 16.19], [-5.69, 5.1, 16.34], [-3.34, 9.58, 16.99], [-1.13, 7.91, 17.47], [-8.08, 5.04, 19.36], [-1.3, 6.73, 19.82], [-3.53, 7.96, 20.55], [-3.82, 9.66, 20.65], [-5.61, 4.07, 20.94], [-3.31, 10.2, 22.29], [-6.11, 4.55, 22.63], [-1.22, 6.24, 22.79], [-3.59, 7.49, 23.31], [-1.2, 9.04, 23.79], [1.08, 5.24, 6.69], [-5.88, 6.71, 7.09], [1.07, 2.3, 7.62], [0.78, 3.98, 7.8], [-5.61, 9.71, 8.14], [1.28, 4.43, 9.5], [3.06, 4.56, 9.77], [-5.83, 6.27, 9.85], [1.0, 1.8, 10.57], [-5.78, 9.2, 11.07], [-8.02, 6.34, 12.95], [3.55, 4.67, 13.42], [1.2, 3.45, 14.08], [-7.7, 7.45, 14.23], [-5.92, 7.35, 14.55], [-8.21, 6.9, 15.87], [-5.4, 6.8, 16.19], [3.49, 5.1, 16.34], [1.26, 3.88, 16.99], [-5.72, 7.91, 17.47], [1.09, 5.04, 19.36], [-5.89, 6.73, 19.83], [1.06, 2.26, 20.55], [0.76, 3.96, 20.65], [-5.6, 9.79, 20.92], [1.29, 4.51, 22.29], [3.08, 4.54, 22.61], [-5.82, 6.24, 22.76], [1.0, 1.8, 23.3], [-5.8, 9.01, 23.74], [-3.52, 5.24, 6.69], [-1.29, 1.01, 7.09], [-3.52, 2.3, 7.62], [-3.81, 3.98, 7.8], [-1.01, 4.01, 8.14], [-3.31, 4.43, 9.5], [-1.53, 4.56, 9.77], [3.35, 6.27, 9.85], [1.0, 7.5, 10.57], [-1.19, 3.5, 11.07], [1.17, 6.34, 12.95], [-1.04, 4.67, 13.42], [-3.4, 3.45, 14.08], [1.49, 7.45, 14.23], [-1.32, 1.65, 14.55], [0.98, 6.9, 15.87], [-0.81, 1.1, 16.19], [-1.1, 5.1, 16.34], [-3.34, 3.88, 16.99], [-1.13, 2.21, 17.47], [-3.5, 5.04, 19.36], [-1.3, 1.02, 19.81], [-3.53, 2.26, 20.55], [-3.83, 3.96, 20.65], [-1.02, 4.09, 20.94], [-3.31, 4.51, 22.29], [-1.52, 4.55, 22.63], [3.38, 6.23, 22.78], [1.02, 7.48, 23.29], [-1.22, 3.34, 23.78], [-1.63, 7.11, 43.71], [-0.32, 5.07, 42.49], [-1.63, 7.11, 40.88], [-0.32, 5.08, 39.35], [-1.63, 7.11, 37.72], [-0.31, 5.07, 36.49], [-1.63, 7.11, 33.68], [-0.31, 5.07, 32.45], [-1.63, 7.11, 30.82], [-0.31, 5.08, 29.28], [-1.63, 7.1, 27.68], [-0.31, 5.08, 26.4], [-4.91, 7.93, 43.71], [-3.6, 5.89, 42.49], [-4.91, 7.92, 40.88], [-3.6, 5.89, 39.35], [-4.91, 7.93, 37.72], [-3.6, 5.89, 36.49], [-4.91, 7.92, 33.68], [-3.6, 5.89, 32.45], [-4.91, 7.92, 30.82], [-3.6, 5.89, 29.29], [-4.91, 7.94, 27.68], [-3.6, 5.88, 26.44], [1.0, 3.04, 43.71], [-6.88, 6.7, 42.49], [1.0, 3.04, 40.88], [-6.88, 6.7, 39.35], [1.0, 3.04, 37.72], [-6.88, 6.7, 36.49], [1.0, 3.04, 33.68], [-6.88, 6.7, 32.45], [1.0, 3.04, 30.82], [-6.88, 6.7, 29.3], [0.99, 3.06, 27.67], [-6.86, 6.7, 26.44], [-2.28, 3.85, 43.71], [-0.97, 1.81, 42.49], [-2.28, 3.85, 40.88], [-0.97, 1.82, 39.35], [-2.28, 3.85, 37.72], [-0.97, 1.82, 36.49], [-2.28, 3.85, 33.68], [-0.97, 1.82, 32.45], [-2.28, 3.85, 30.82], [-0.97, 1.82, 29.3], [-2.26, 3.86, 27.68], [-0.98, 1.82, 26.45], [-5.57, 4.67, 43.71], [0.34, 8.33, 42.49], [-5.56, 4.67, 40.88], [0.34, 8.33, 39.35], [-5.56, 4.67, 37.72], [0.34, 8.33, 36.49], [-5.56, 4.67, 33.68], [0.34, 8.33, 32.45], [-5.56, 4.67, 30.82], [0.35, 8.33, 29.3], [-5.58, 4.67, 27.69], [-4.27, 2.65, 26.5], [-4.25, 11.18, 43.71], [-2.94, 9.14, 42.49], [-4.25, 11.18, 40.88], [-2.94, 9.15, 39.35], [-4.25, 11.18, 37.72], [-2.94, 9.15, 36.49], [-4.25, 11.18, 33.68], [-2.94, 9.15, 32.45], [-4.25, 11.18, 30.82], [-2.94, 9.14, 29.29], [-4.26, 11.17, 27.68], [-2.94, 9.15, 26.44], [1.65, 6.3, 43.71], [2.97, 4.26, 42.49], [1.65, 6.3, 40.88], [2.97, 4.26, 39.35], [1.65, 6.3, 37.72], [2.97, 4.26, 36.49], [1.66, 6.3, 33.68], [2.97, 4.26, 32.45], [1.65, 6.3, 30.82], [2.97, 4.26, 29.3], [1.66, 6.28, 27.69], [2.97, 4.26, 26.46]], "relaxed_positions_A": [[-8.11, 5.24, 6.69], [-1.29, 6.71, 7.09], [-3.52, 8.0, 7.62], [-3.81, 9.69, 7.8], [-5.61, 4.01, 8.14], [-3.31, 10.13, 9.5], [-6.13, 4.56, 9.77], [-1.24, 6.27, 9.85], [-3.6, 7.5, 10.57], [-1.19, 9.2, 11.07], [-3.42, 6.34, 12.95], [-5.63, 4.67, 13.42], [-3.4, 9.15, 14.08], [-3.11, 7.45, 14.23], [-1.32, 7.35, 14.55], [-3.62, 6.9, 15.87], [-0.81, 6.8, 16.19], [-5.69, 5.1, 16.34], [-3.34, 9.58, 16.99], [-1.13, 7.91, 17.47], [-8.09, 5.05, 19.34], [-1.31, 6.73, 19.82], [-3.54, 7.96, 20.53], [-3.83, 9.66, 20.63], [-5.62, 4.08, 20.91], [-3.31, 10.2, 22.27], [-6.11, 4.56, 22.6], [-1.23, 6.25, 22.75], [-3.58, 7.5, 23.3], [-1.2, 9.04, 23.75], [1.08, 5.24, 6.69], [-5.88, 6.71, 7.09], [1.07, 2.3, 7.62], [0.78, 3.98, 7.8], [-5.61, 9.71, 8.14], [1.28, 4.43, 9.5], [3.06, 4.56, 9.77], [-5.83, 6.27, 9.85], [1.0, 1.8, 10.57], [-5.78, 9.2, 11.07], [-8.02, 6.34, 12.95], [3.55, 4.67, 13.42], [1.2, 3.45, 14.08], [-7.7, 7.45, 14.23], [-5.92, 7.35, 14.55], [-8.21, 6.9, 15.87], [-5.4, 6.8, 16.19], [3.49, 5.1, 16.34], [1.26, 3.88, 16.99], [-5.72, 7.91, 17.47], [1.09, 5.05, 19.35], [-5.9, 6.73, 19.83], [1.05, 2.26, 20.54], [0.75, 3.96, 20.63], [-5.61, 9.79, 20.9], [1.28, 4.51, 22.27], [3.08, 4.55, 22.59], [-5.83, 6.25, 22.74], [1.0, 1.8, 23.3], [-5.81, 9.01, 23.73], [-3.52, 5.24, 6.69], [-1.29, 1.01, 7.09], [-3.52, 2.3, 7.62], [-3.81, 3.98, 7.8], [-1.01, 4.01, 8.14], [-3.31, 4.43, 9.5], [-1.53, 4.56, 9.77], [3.35, 6.27, 9.85], [1.0, 7.5, 10.57], [-1.19, 3.5, 11.07], [1.17, 6.34, 12.95], [-1.04, 4.67, 13.42], [-3.4, 3.45, 14.08], [1.49, 7.45, 14.23], [-1.32, 1.65, 14.55], [0.98, 6.9, 15.87], [-0.81, 1.1, 16.19], [-1.1, 5.1, 16.34], [-3.34, 3.88, 16.99], [-1.13, 2.21, 17.47], [-3.5, 5.05, 19.34], [-1.3, 1.03, 19.82], [-3.54, 2.26, 20.53], [-3.84, 3.96, 20.63], [-1.02, 4.08, 20.92], [-3.32, 4.51, 22.26], [-1.53, 4.56, 22.6], [3.37, 6.24, 22.76], [1.01, 7.48, 23.28], [-1.24, 3.34, 23.76], [-1.63, 7.12, 43.76], [-0.32, 5.07, 42.53], [-1.63, 7.11, 40.92], [-0.32, 5.08, 39.39], [-1.63, 7.11, 37.76], [-0.31, 5.08, 36.53], [-1.63, 7.11, 33.73], [-0.31, 5.08, 32.5], [-1.63, 7.11, 30.86], [-0.32, 5.08, 29.31], [-1.63, 7.11, 27.69], [-0.31, 5.08, 26.43], [-4.91, 7.93, 43.76], [-3.6, 5.89, 42.53], [-4.91, 7.93, 40.92], [-3.6, 5.89, 39.39], [-4.91, 7.93, 37.76], [-3.6, 5.89, 36.53], [-4.91, 7.93, 33.73], [-3.6, 5.89, 32.5], [-4.91, 7.93, 30.86], [-3.6, 5.89, 29.32], [-4.92, 7.94, 27.7], [-3.6, 5.88, 26.45], [1.0, 3.04, 43.76], [-6.88, 6.7, 42.53], [1.0, 3.04, 40.92], [-6.88, 6.71, 39.39], [1.0, 3.04, 37.76], [-6.88, 6.71, 36.53], [1.0, 3.04, 33.73], [-6.88, 6.71, 32.5], [1.0, 3.04, 30.86], [-6.88, 6.71, 29.32], [1.0, 3.05, 27.7], [-6.87, 6.7, 26.46], [-2.28, 3.86, 43.76], [-0.97, 1.82, 42.53], [-2.28, 3.86, 40.92], [-0.97, 1.82, 39.39], [-2.28, 3.86, 37.76], [-0.97, 1.82, 36.53], [-2.28, 3.86, 33.73], [-0.97, 1.82, 32.5], [-2.28, 3.86, 30.86], [-0.97, 1.82, 29.32], [-2.26, 3.86, 27.7], [-0.97, 1.82, 26.46], [-5.57, 4.67, 43.76], [0.34, 8.33, 42.53], [-5.56, 4.67, 40.92], [0.34, 8.34, 39.39], [-5.56, 4.67, 37.76], [0.34, 8.33, 36.53], [-5.56, 4.67, 33.73], [0.34, 8.34, 32.5], [-5.57, 4.67, 30.86], [0.35, 8.34, 29.32], [-5.57, 4.67, 27.7], [-4.26, 2.64, 26.5], [-4.25, 11.19, 43.76], [-2.94, 9.15, 42.53], [-4.25, 11.19, 40.92], [-2.94, 9.15, 39.39], [-4.25, 11.19, 37.76], [-2.94, 9.15, 36.53], [-4.25, 11.18, 33.73], [-2.94, 9.15, 32.5], [-4.25, 11.19, 30.86], [-2.94, 9.15, 29.32], [-4.26, 11.18, 27.7], [-2.94, 9.15, 26.46], [1.65, 6.3, 43.76], [2.97, 4.26, 42.53], [1.65, 6.3, 40.92], [2.97, 4.26, 39.39], [1.65, 6.3, 37.76], [2.97, 4.26, 36.53], [1.66, 6.3, 33.73], [2.97, 4.26, 32.5], [1.65, 6.3, 30.86], [2.97, 4.27, 29.32], [1.66, 6.29, 27.7], [2.96, 4.26, 26.46]], "largest_force_eV_per_A": 0.056}, "run_times": ["structure search with the learned potential PET-MAD and D3 (174 atoms): 221 s on 16 vCPUs (Intel Xeon).", "r²SCAN+rVV10 potentials and edges of a bulk crystal in our DFT code (20 atoms): 19 s on 16 vCPUs (AMD EPYC).", "HSE06 band edges of a bulk crystal in our DFT code (20 atoms): 12 s on 60 vCPUs (AMD EPYC).", "r²SCAN+rVV10 relaxation of a slab in our DFT code, 3 runs (84 to 174 atoms): 66 to 482 s each on 16 vCPUs (Intel Xeon).", "r²SCAN+rVV10 single point of a slab in our DFT code (174 atoms): 413 s on 60 vCPUs (Intel Xeon).", "r²SCAN+rVV10 single point of a slab in our DFT code, 2 runs (84 to 90 atoms): 187 to 259 s each on 16 vCPUs (Intel Xeon)."]}